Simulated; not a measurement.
{"property": "nucleation of a metal on a surface: a small cluster, flat against heaped", "metal": "Sb", "atoms": 5, "substrate": "Al(111)", "series": ["Sb clusters on Al(111), by the number of atoms", "Clusters of 5 atoms on Al(111), by the metal", "Clusters of 5 Sb atoms, by the substrate"], "slab": "The slab was cut from the bulk crystal, and its lowest 32 atoms are held. Its cell has 64 atoms.", "method": "Plane-wave PAW DFT, with a dipole correction, a 3×3 k-mesh and 0.15 eV of Gaussian smearing, from which the energies are extrapolated to none. r²SCAN+rVV10 (cutoff 450 eV) chose the structures. RPBE (420 eV) and PBEsol (420 eV) relaxed those again wherever they give a value, with no wider search. Each of these has its own lattice constant. In the DFT code each final energy had a search for lower electronic states with collinear spins, which doesn't try every magnetic order. There is no spin–orbit, zero-point or thermal term, and no vibrations were calculated. The free atom is in each method's lowest state, which needn't be the real atom's.", "search": "The learned potentials PET-MAD-S v1.6.0 and PET-OMat-S v1.0.0 (with D3) relaxed 320 random, grown and altered starts, and any that split or came within 4.3 Å of its periodic image was dropped. r²SCAN+rVV10 at 450 eV on a 2×2 k-mesh shifted off Γ began to relax 19 of their low structures, and went on with 8, of which 4 had the full settings. A potential also chose some of the relaxations' steps, but every structure here ends on DFT's own forces (at most 0.06 eV/Å, or 0.08 in the other relaxed methods).", "definitions": "A cluster is heaped if an atom sits on top of others, or stands over 1.2 Å above one and clearly further from the slab, so an upright one counts. Any other is called flat, and can be tilted, puckered or even three-dimensional. Either may be a saddle. One under which a bond of the slab has parted counts apart, as reacted. Reactions, alloying and defects weren't searched for. But for their difference, the energies are of the lower of flat and heaped, and a positive binding is a gain.", "known_errors": "This method missed our own marks against measurements. In r²SCAN+rVV10, dimers' binding on metals had a median error of 47% (0.09 eV; always guessing the measured median gives 34%), too strong in 6 of 14, with the right sign in 10 of 11 changes over 0.1 eV. Lone atoms' binding, nearly all on metals, had a median error of 26% (0.53 eV; always guessing the measured median gives 15%), too strong in 21 of 26, with the right sign in 48 of 62 changes over 0.1 eV. Whether the flat cluster of six is the lower gave the observed wetting in 50 of 59 pairs, and wrongly said 'wets' in 9 and 'does not wet' in 0, while guessing that metals alone are wetted gets 50. No nitride, silica or passivated face was among these. A search of twice the effort from another seed, on 25 random pairs of this sort, ended over 0.1 eV lower for 8 of 129 structures and as much higher for 1 (by at most 1.2 eV, or 11% of that one's binding against free atoms). It found 6 forms that the first hadn't, and missed 3. With a denser mesh (and a metal one layer thicker) or a wider sheet, the binding per atom of 12 clusters of four against free atoms moved by at most 0.09 eV (2%). Heaped less flat moved by at most 0.11 eV (10% of its mean size), but for one case whose new search missed the lowest heap, by 2.0 eV.", "energies_eV": {"heaped less flat, for the whole cluster (positive if flat is lower)": {"r²SCAN+rVV10": 0.39, "RPBE": 0.3}, "binding per atom, against lone adatoms": {"r²SCAN+rVV10": -0.2, "RPBE": -0.24, "PBEsol": -0.16}, "binding of the last atom, against a lone adatom": {"r²SCAN+rVV10": -0.16, "RPBE": -0.31, "PBEsol": -0.13}, "binding per atom, against free atoms": {"r²SCAN+rVV10": 3.06, "RPBE": 2.6, "PBEsol": 3.41}, "binding against two clusters, of 3 and 2 atoms": {"r²SCAN+rVV10": -0.19, "RPBE": -0.33, "PBEsol": -0.17}}, "agreement_on_the_sign": {"heaped less flat, for the whole cluster (positive if flat is lower)": "all 2 methods agree", "binding per atom, against lone adatoms": "all 3 methods agree"}, "changes_of_form": ["In PBEsol the heaped cluster became flat."], "structures_in_r²SCAN+rVV10": {"surface_cell_ang": [[11.28, 0.0], [5.64, 9.77]], "flat": {"shape": "planar", "raised_atoms": 0, "distances_between_neighbours_ang": [2.87, 2.93, 2.99, 3.47], "each_atom's_nearest_in_the_slab_ang": ["Al 2.69, Al 2.79, Al 2.99", "Al 2.71, Al 2.75, Al 3.03", "Al 2.78, Al 2.98", "Al 2.70, Al 2.71, Al 2.72", "Al 2.82, Al 2.94"], "heights_over_the_clean_slab's_highest_atom_but_H_ang": [2.25, 2.25, 2.51, 2.11, 2.5], "largest_move_of_a_slab_atom_but_H_ang": 0.15, "atoms'_Hirshfeld_moments_muB": [0.0, 0.0, 0.0, 0.0, 0.0], "moment_of_the_cell_muB": 0.0, "work_function_eV": 4.38, "binding_within_the_cluster_lifted_off_and_frozen_eV": 5.66, "binding_of_that_frozen_cluster_to_the_slab_eV": 9.64, "distance_to_its_periodic_image_ang": 4.6, "atoms_from_its_middle_ang": ["Sb 2.53 1.24 -0.07", "Sb -3.93 1.49 -0.08", "Sb -1.09 1.77 0.19", "Sb 2.14 -3.72 -0.21", "Sb 0.34 -0.78 0.18"], "nearest_slab_atoms_ang": ["Al 3.65 0.33 -2.34", "Al 0.58 -4.46 -2.28", "Al 3.64 -4.50 -2.33", "Al -3.57 2.96 -2.33", "Al 2.21 -2.03 -2.34", "Al -4.92 0.35 -2.37", "Al -0.68 2.88 -2.33", "Al 2.11 2.91 -2.27", "Al 0.78 0.40 -2.35", "Al -0.75 -1.99 -2.28", "Al -2.13 0.42 -2.26"]}, "heaped": {"shape": "three-dimensional", "raised_atoms": 1, "distances_between_neighbours_ang": [2.88, 2.89, 2.91, 3.06], "each_atom's_nearest_in_the_slab_ang": ["Al 2.75, Al 2.87", "Al 2.74, Al 2.82, Al 2.82", "Al 2.72, Al 2.77, Al 2.95", "Al 3.80", "Al 2.70, Al 2.77, Al 2.85"], "heights_over_the_clean_slab's_highest_atom_but_H_ang": [2.38, 2.23, 2.25, 3.55, 2.2], "largest_move_of_a_slab_atom_but_H_ang": 0.11, "atoms'_Hirshfeld_moments_muB": [0.0, 0.0, 0.0, 0.0, 0.0], "moment_of_the_cell_muB": 0.0, "work_function_eV": 4.4, "binding_within_the_cluster_lifted_off_and_frozen_eV": 6.49, "binding_of_that_frozen_cluster_to_the_slab_eV": 8.41, "distance_to_its_periodic_image_ang": 5.2, "atoms_from_its_middle_ang": ["Sb -0.29 -1.75 -0.14", "Sb -0.69 2.69 -0.29", "Sb 3.44 0.45 -0.27", "Sb 0.86 0.65 1.03", "Sb -3.33 -2.04 -0.32"], "nearest_slab_atoms_ang": ["Al -3.45 -0.45 -2.50", "Al 3.62 2.03 -2.48", "Al -2.11 1.90 -2.49", "Al -0.61 -0.49 -2.57", "Al 2.20 -0.56 -2.53", "Al -2.01 -3.03 -2.54", "Al 0.82 1.94 -2.55", "Al -0.61 4.42 -2.52", "Al -4.89 -3.01 -2.50", "Al 0.83 -3.00 -2.47", "Al 5.05 -0.56 -2.53"]}}, "lone_adatom": {"binding_against_the_free_atom_eV": {"r²SCAN+rVV10": 3.26, "RPBE": 2.84, "PBEsol": 3.56}, "in_r²SCAN+rVV10": {"each_atom's_nearest_in_the_slab_ang": ["Al 2.68, Al 2.69, Al 2.69"], "heights_over_the_clean_slab's_highest_atom_but_H_ang": [2.11], "largest_move_of_a_slab_atom_but_H_ang": 0.13, "atoms'_Hirshfeld_moments_muB": [0.0], "moment_of_the_cell_muB": 0.0, "work_function_eV": 4.32}}, "free_atom's_unpaired_electrons": {"r²SCAN+rVV10": 3.0, "RPBE": 3.0, "PBEsol": 3.0}, "clean_slab_in_r²SCAN+rVV10": {"work_function_eV": 4.14}, "other_runs": "Those of the lone adatom, the clean slab and the other references are in this pair's record of two atoms, and each smaller cluster's in its own.", "run_times": ["search for a cluster's structures on the learned potential PET-MAD-S v1.6.0 (69 atoms): 808 s on 8 vCPUs (AMD EPYC).", "search for a cluster's structures on the learned potential PET-OMat-S v1.0.0 (69 atoms): 428 s on 8 vCPUs (AMD EPYC).", "r²SCAN+rVV10 points of a first look at a cluster (first steps chosen on PET-MAD-S v1.6.0, corrected to them), in the DFT code, 9 runs (69 atoms): 15 to 26 s each on one H100.", "r²SCAN+rVV10 points of a first look at a cluster (first steps chosen on PET-OMat-S v1.0.0, corrected to them), in the DFT code, 10 runs (69 atoms): 15 to 24 s each on one H100.", "r²SCAN+rVV10 points that relax a cluster (first steps chosen on PET-OMat-S v1.0.0, corrected to them), in the DFT code (69 atoms): 15 s on one H100.", "r²SCAN+rVV10 points that relax a cluster (first steps chosen on PET-MAD-S v1.6.0, corrected to them), in the DFT code (69 atoms): 25 s on one H100.", "r²SCAN+rVV10 points that relax a cluster, with the search for lower states (first steps chosen on PET-OMat-S v1.0.0, corrected to them), in the DFT code, 3 runs (69 atoms): 21 to 26 s each on one H100.", "r²SCAN+rVV10 points that relax a cluster, with the search for lower states (first steps chosen on PET-MAD-S v1.6.0, corrected to them), in the DFT code (69 atoms): 23 s on one H100.", "RPBE points that relax a cluster, with the search for lower states (first steps chosen on PET-OMat-S v1.0.0, corrected to them), in the DFT code, 2 runs (69 atoms): 18 to 27 s each on one H100.", "PBEsol points that relax a cluster, with the search for lower states (first steps chosen on PET-OMat-S v1.0.0, corrected to them), in the DFT code, 2 runs (69 atoms): 25 s each on one H100.", "r²SCAN+rVV10 single points of a cluster lifted off its slab, with the search for lower states, in the DFT code, 2 runs (5 atoms): 11 to 20 s each on one H100."]}